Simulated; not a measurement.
{"formula": "Hg3ZrSe2F6", "space_group": "P-3m1", "property": "band gap", "method": {"name": "HSE06, without phonons or spin–orbit coupling, but for the values that name the coupling", "program": "dft", "known_error": "In our tests on crystals other than halides to which it gave 4 to 6 eV, HSE06 missed 14 measured band gaps by 0.4 eV on average, nearly always too narrow, and 28 edges of absorption by as much, either way."}, "notes": ["The change that spin–orbit coupling makes to the gap is from HSE06 made self-consistent with it."], "structure": {"cell": {"a": 7.31, "c": 5.039}, "sites": [["Hg", "3e", 0.5, 0, 0], ["Zr", "1b", 0, 0, 0.5], ["Se", "2d", "1/3", "2/3", 0.2673], ["F", "6i", 0.1321, 0.8679, 0.7252]], "relaxed_in": "r²SCAN", "starting_structure": "a guess, made by putting other elements into another crystal's structure, and relaxing or resizing it with learned potentials"}, "values": {"band_gap_eV": 4.46, "gap_type": "indirect", "valence_top_at": "M", "conduction_bottom_at": "Γ", "least_direct_gap_eV": 4.85, "least_direct_gap_at": "Γ", "band_gap_with_spin_orbit_eV": 4.48, "least_direct_gap_with_spin_orbit_eV": 4.88}, "ground_state": {"method": "r²SCAN", "program": "dft", "energy_above_hull_meV_per_atom": 0, "band_gap_eV": 3.77, "band_gap_with_spin_orbit_eV": 3.78, "magnetic_order": "none"}, "run_times": {"this_property": ["HSE06 single point with band energies, 2 runs (12 atoms): 8 s (18 k-points, bands at 1 k-point) and 27 s (36 k-points, bands at 3 k-points) on 16 vCPUs (AMD EPYC).", "HSE06+SOC single point with band energies (12 atoms, 18 k-points, bands at 1 k-point): 60 s on 16 vCPUs (AMD EPYC).", "Together these used 25 vCPU-minutes."]}}